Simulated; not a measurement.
{"series": "Diffusion of Cu along interfaces of Al (fcc)", "what_changes": "the liner or cap", "about": "These values are gathered from the members' own records, and the series may have further members that aren't given here. A pair of members is compared in the methods that have both. The methods disagree on it if two put it in opposite orders, each by more than any stated margin, and it's otherwise too close to tell if one is within that margin. Signs are counted likewise. A percentage is null where the mean size is within the margin. Agreement between methods doesn't show that they're right.", "quantities": [{"quantity": "activation energy in the easiest direction, in eV", "methods_and_checks": ["r²SCAN forms and saddles in the DFT code, from a learned potential's search, with the other methods as single points on those structures, scaled to their own lattices. They're at 0 K, with one defect in a small periodic cell. Each activation energy counts from the lowest state in its own cell, so an interface that binds the mover can have a higher one than the crystal and still carry more. H, B, C, N and O were made to travel only as interstitials. Guests weren't tried inside the liner or cap. This sort missed its lab check, of activation energies along wires' interfaces. Differences between liners or caps were off by 0.39 eV, or 128% of their measured size. Real liners and caps are often amorphous, and ours are crystals."], "members": [{"member": "coherent interface of Al(111) with Ti-terminated TiN(111)", "r²SCAN": 1.31, "PBEsol": 1.28, "RPBE": 1.09}, {"member": "coincidence interface of Al(111) with N-terminated TiN(111)", "note": "This cell has three times the area of our usual one for this interface, in which a defect can join its own image, so other movers' values in that one aren't strictly comparable.", "r²SCAN": 1.14, "PBEsol": 1.15, "RPBE": 1.05}, {"member": "coincidence interface of Al(111) with Ti-terminated TiN(111)", "r²SCAN": 1.1, "PBEsol": 1.11, "RPBE": 0.99}], "agreement": {"margin": 0.05, "all methods": {"on_each_member's_sign": {"agree": 3, "disagree": 0}, "on_each_pair's_order": {"agree": 1, "disagree": 0, "too_close_to_tell": 2}}, "PBEsol against r²SCAN": {"on_each_member's_sign": {"agree": 3, "disagree": 0}, "on_each_pair's_order": {"agree": 2, "disagree": 0, "too_close_to_tell": 1}, "mean_difference": -0.00333, "mean_absolute_difference_as_percent_of_the_mean_size": 1.4, "mean_absolute_difference_in_changes_between_members_as_percent_of_their_mean_size": 19.0}, "RPBE against r²SCAN": {"on_each_member's_sign": {"agree": 3, "disagree": 0}, "on_each_pair's_order": {"agree": 1, "disagree": 0, "too_close_to_tell": 2}, "mean_difference": -0.14, "mean_absolute_difference_as_percent_of_the_mean_size": 11.8, "mean_absolute_difference_in_changes_between_members_as_percent_of_their_mean_size": 61.9}}}, {"quantity": "segregation energy of the lowest state, in eV (negative where it's bound)", "methods_and_checks": ["r²SCAN forms and saddles in the DFT code, from a learned potential's search, with the other methods as single points on those structures, scaled to their own lattices. They're at 0 K, with one defect in a small periodic cell. Each activation energy counts from the lowest state in its own cell, so an interface that binds the mover can have a higher one than the crystal and still carry more. H, B, C, N and O were made to travel only as interstitials. Guests weren't tried inside the liner or cap. This sort missed its lab check, of activation energies along wires' interfaces. Differences between liners or caps were off by 0.39 eV, or 128% of their measured size. Real liners and caps are often amorphous, and ours are crystals."], "members": [{"member": "coherent interface of Al(111) with Ti-terminated TiN(111)", "r²SCAN": 0.04, "PBEsol": 0.02, "RPBE": 0.01}, {"member": "coincidence interface of Al(111) with N-terminated TiN(111)", "note": "This cell has three times the area of our usual one for this interface, in which a defect can join its own image, so other movers' values in that one aren't strictly comparable.", "r²SCAN": -0.22, "PBEsol": -0.19, "RPBE": -0.17}, {"member": "coincidence interface of Al(111) with Ti-terminated TiN(111)", "r²SCAN": -0.17, "PBEsol": -0.16, "RPBE": -0.13}], "agreement": {"margin": 0.05, "all methods": {"on_each_member's_sign": {"agree": 2, "disagree": 0, "too_close_to_tell": 1}, "on_each_pair's_order": {"agree": 2, "disagree": 0, "too_close_to_tell": 1}}, "PBEsol against r²SCAN": {"on_each_member's_sign": {"agree": 2, "disagree": 0, "too_close_to_tell": 1}, "on_each_pair's_order": {"agree": 2, "disagree": 0, "too_close_to_tell": 1}, "mean_difference": 0.00667, "mean_absolute_difference_as_percent_of_the_mean_size": 14.0, "mean_absolute_difference_in_changes_between_members_as_percent_of_their_mean_size": 19.2}, "RPBE against r²SCAN": {"on_each_member's_sign": {"agree": 2, "disagree": 0, "too_close_to_tell": 1}, "on_each_pair's_order": {"agree": 2, "disagree": 0, "too_close_to_tell": 1}, "mean_difference": 0.02, "mean_absolute_difference_as_percent_of_the_mean_size": 27.9, "mean_absolute_difference_in_changes_between_members_as_percent_of_their_mean_size": 30.8}}}, {"quantity": "activation energy in the easiest direction less the perfect crystal's, in eV", "methods_and_checks": ["r²SCAN forms and saddles in the DFT code, from a learned potential's search, with the other methods as single points on those structures, scaled to their own lattices. They're at 0 K, with one defect in a small periodic cell. Each activation energy counts from the lowest state in its own cell, so an interface that binds the mover can have a higher one than the crystal and still carry more. H, B, C, N and O were made to travel only as interstitials. Guests weren't tried inside the liner or cap. This sort missed its lab check, of activation energies along wires' interfaces. Differences between liners or caps were off by 0.39 eV, or 128% of their measured size. Real liners and caps are often amorphous, and ours are crystals."], "members": [{"member": "coherent interface of Al(111) with Ti-terminated TiN(111)", "r²SCAN": -0.08, "PBEsol": -0.05, "RPBE": -0.05}, {"member": "coincidence interface of Al(111) with N-terminated TiN(111)", "note": "This cell has three times the area of our usual one for this interface, in which a defect can join its own image, so other movers' values in that one aren't strictly comparable.", "r²SCAN": -0.25, "PBEsol": -0.19, "RPBE": -0.1}, {"member": "coincidence interface of Al(111) with Ti-terminated TiN(111)"}]}, {"quantity": "activation energy of that mover's dilute flux in the easiest direction less the perfect crystal's, in eV (with the segregation energy counted)", "methods_and_checks": ["r²SCAN forms and saddles in the DFT code, from a learned potential's search, with the other methods as single points on those structures, scaled to their own lattices. They're at 0 K, with one defect in a small periodic cell. Each activation energy counts from the lowest state in its own cell, so an interface that binds the mover can have a higher one than the crystal and still carry more. H, B, C, N and O were made to travel only as interstitials. Guests weren't tried inside the liner or cap. This sort missed its lab check, of activation energies along wires' interfaces. Differences between liners or caps were off by 0.39 eV, or 128% of their measured size. Real liners and caps are often amorphous, and ours are crystals."], "members": [{"member": "coherent interface of Al(111) with Ti-terminated TiN(111)", "r²SCAN": -0.04, "PBEsol": -0.03, "RPBE": -0.04}, {"member": "coincidence interface of Al(111) with N-terminated TiN(111)", "note": "This cell has three times the area of our usual one for this interface, in which a defect can join its own image, so other movers' values in that one aren't strictly comparable.", "r²SCAN": -0.47, "PBEsol": -0.38, "RPBE": -0.27}, {"member": "coincidence interface of Al(111) with Ti-terminated TiN(111)"}]}]}